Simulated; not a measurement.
{"material": "Amm2 BaTiO₃(010) on F-43m GaAs(110)", "family": "junctions of semiconductors and insulators", "design": {"substrate": "GaAs", "film": "BaTiO3 Amm2", "fit": 1}, "method": "One abrupt interface between two stoichiometric slabs in vacuum, at 0 K, with the film strained to the substrate. Indices are on the axes of each space group's standard setting. Each crystal was relaxed beforehand in r²SCAN+rVV10 in VASP. The learned potential PET-MAD ranked its faces and endings, and with D3 chose the arrangement, and but for magnetic metals and some other magnets set the film's thinning and inner displacements and each slab's far face, which DFT holds as they are. r²SCAN+rVV10 in our DFT code (PAW, 480 eV, dipole correction) relaxed up to 6 Å on each side of the interface, and the same atoms of each slab alone, for up to three pairs of endings. The values are those of the pair with the highest work of separation less the cost of its two cuts, which is the potential's less what the bare slabs gain in DFT. Band edges are those of the unstrained bulk crystals in HSE06, plus any spin–orbit shift from r²SCAN in VASP, lined up by the atoms' potentials in each slab's middle, and followed to the interface along any field there.", "check_against_measurements": {"summary": "The valence offsets were compared with published measurements on 103 pairs, whatever face was measured, and the conduction offsets on 40, many of them derived from measured gaps. They were 0.91 and 0.93 eV off (root mean square). Half of the valence offsets were within 0.38 eV, but 19 missed by over 1 eV, and the worst by 3.9 eV. Sorted afterwards, those with a face that is said to be made neutral by a partly filled plane, or with a warning of a field, did no better than predicting no change, and those with a gap of over 6 eV were about 1.2 eV off. The work and the dipole are unchecked. About a fifth of the library was added after this comparison: most of its magnets, ordered alloys and semimetals, every crystal of over 24 atoms, and those with Pr, Nd or a noble gas.", "properties": {"valence offset": {"bar": "missed, with a mean error in a change of 0.92 eV, against a bar of 0.35 and 1.76 for predicting no change", "least_change_taken_as_resolved": "0.95 eV"}, "conduction offset": {"bar": "missed, with a mean error in a change of 0.70 eV, against a bar of 0.35 and 1.42 for predicting no change", "least_change_taken_as_resolved": "0.95 eV"}}}, "known_limit": "Our DFT code often warns that a k-mesh, which is shifted off Γ, lacks the crystal's symmetry. For 107 bulk crystals with that warning, the HSE06 gaps were within 0.1 eV of VASP's. Its effect on the slabs is untested.", "warnings": ["Nothing tests how far the two crystals would react in time, or whether this interface could be grown. Other faces, endings or oxygen contents can give very different values."], "caution": "Some of these results are doubtful; see the notes after them.", "substrate": {"formula": "GaAs", "space_group": "F-43m", "lattice_lengths_A": [5.65, 5.65, 5.65], "face": "(110)", "cells_in_the_ending": 1, "outer_planes_before_relaxing": "GaAs, GaAs at 2.0 Å", "on_the_relaxed_bare_face": "each element's outermost atom lies at a depth of 0.0 Å for As and 0.7 Å for Ga", "hse06_gap_eV": 1.31, "r2scan_rvv10_gap_without_spin_orbit_coupling_eV": 1.02, "spin_orbit_coupling_included": true, "bare_ionisation_energy_eV": 5.17, "bare_electron_affinity_eV": 3.87}, "film": {"formula": "BaTiO3", "space_group": "Amm2", "lattice_lengths_A": [3.972, 5.668, 5.683], "face": "(010)", "cells_in_the_ending": 1, "outer_planes_before_relaxing": "O, BaTiO at 1.4 Å, O₂ at 2.8 Å (the cut goes through a plane of O₂, and leaves it partly filled, with O)", "on_the_relaxed_bare_face": "each element's outermost atom lies at a depth of 0.0 Å for O, 1.0 Å for Ba and 1.2 Å for Ti", "note": "The lattice lengths are the unstrained crystal's, and the bare levels the strained film's.", "hse06_gap_eV": 3.52, "r2scan_rvv10_gap_without_spin_orbit_coupling_eV": 2.44, "spin_orbit_coupling_included": true, "bare_ionisation_energy_eV": 6.95, "bare_electron_affinity_eV": 3.43}, "fit": "1 cell of BaTiO₃(010) on 1 of GaAs(110), with [100] along [1-10], in 22.6 Å² and 59 atoms; the film is strained by +0.6% and −0.6% in the plane and +0.4% along its normal", "values": {"valence_offset_eV": -3.47, "conduction_offset_eV": -1.26, "work_of_separation_J_per_m2": 1.14, "shortest_distance_across_A": 1.97, "interface_dipole_eV": -1.69, "alignment": "staggered (type II), with the lower conduction edge in BaTiO₃ and the higher valence edge in GaAs"}, "standard_errors": {"valence_offset_eV": 0.2, "conduction_offset_eV": 0.2, "interface_dipole_eV": 0.2}, "definitions": {"valence_offset_eV": "The film's valence edge less the substrate's.", "conduction_offset_eV": "The film's conduction edge less the substrate's.", "work_of_separation_J_per_m2": "The energy to part the interface into two relaxed slabs, with the film still strained.", "shortest_distance_across_A": "The shortest distance between an atom of the substrate and one of the film.", "interface_dipole_eV": "How far joining raises the film's levels against the substrate's, from where a common vacuum level puts them.", "standard_errors": "Rough allowances for tied endings, a field in a slab, charge in r²SCAN's bands or a semimetal's gap on the k-mesh. They aren't statistical, and leave out the method's own error."}, "search": ["the learned potential PET-MAD, with D3's dispersion, relaxed 32 placings, and has a work of separation of 1.21 J/m² for this one", "GaAs ends, before relaxing and in one cell of its face, in GaAs, GaAs at 2.0 Å", "BaTiO₃ ends, before relaxing and in one cell of its face, in O, BaTiO at 1.4 Å, O₂ at 2.8 Å (the cut goes through a plane of O₂, and leaves it partly filled, with O)"], "other_endings": [], "bonding": "shortest distance across 1.97 Å (O–Ga, the film's atom first); contacts within 1.17 times their covalent radii and 0.7 Å of both atoms' shortest: O–Ga 4.4 per nm² at 1.97 Å, Ba–As 4.4 per nm² at 3.25 Å", "structure": {"cell_A": [[3.995, 0.0, 0.0], [0.0, 5.65, 0.0], [0.0, 0.0, 57.6]], "symbols": "Ga As Ga As Ga As Ga As Ga As Ga As Ga As Ga As Ga As Ga As Ga As Ga As O Ba Ti O O O Ba Ti O O O Ba Ti O O O Ba Ti O O O Ba Ti O O O Ba Ti O O O Ba Ti O O", "substrate_atoms": 24, "positions_from_the_learned_potential_A": [[1.99, 2.42, 7.78], [3.99, 1.23, 7.11], [3.99, 0.01, 9.27], [1.99, 4.25, 9.37], [2.0, 2.81, 11.36], [3.99, 1.39, 11.33], [0.0, 0.0, 13.35], [2.0, 4.24, 13.35], [2.0, 2.82, 15.34], [0.0, 1.41, 15.34], [0.0, 0.0, 17.34], [2.0, 4.24, 17.34], [2.0, 2.82, 19.34], [0.0, 1.41, 19.34], [0.0, 0.0, 21.34], [2.0, 4.24, 21.34], [2.0, 2.82, 23.33], [0.0, 1.41, 23.33], [3.99, 0.0, 25.35], [2.0, 4.23, 25.31], [2.0, 2.84, 27.33], [3.99, 1.43, 27.33], [3.99, 5.51, 29.21], [2.0, 4.1, 29.37], [3.93, 0.97, 50.49], [1.94, 2.37, 49.44], [3.94, 5.42, 49.24], [1.93, 5.05, 49.32], [3.93, 0.88, 47.82], [3.93, 3.63, 47.96], [1.94, 5.2, 46.45], [3.94, 2.48, 46.51], [1.93, 2.33, 46.5], [3.93, 3.7, 45.09], [3.93, 0.88, 45.05], [1.93, 2.41, 43.64], [3.93, 5.32, 43.65], [1.93, 5.16, 43.64], [3.93, 0.88, 42.24], [3.93, 3.7, 42.2], [1.93, 5.23, 40.8], [3.93, 2.49, 40.8], [1.93, 2.33, 40.8], [3.93, 3.7, 39.39], [3.93, 0.88, 39.36], [1.93, 2.41, 37.95], [3.93, 5.32, 37.95], [1.93, 5.16, 37.95], [3.94, 0.91, 36.54], [3.94, 3.73, 36.44], [1.91, 5.19, 35.17], [3.85, 2.44, 35.09], [1.99, 2.32, 35.07], [3.98, 3.6, 33.57], [3.95, 0.87, 33.72], [1.92, 2.25, 32.09], [3.84, 5.25, 32.45], [2.0, 5.06, 32.42], [3.98, 0.7, 30.96]], "relaxed_positions_A": [[1.99, 2.42, 7.78], [3.99, 1.23, 7.11], [3.99, 0.01, 9.27], [1.99, 4.25, 9.37], [2.0, 2.81, 11.36], [3.99, 1.39, 11.33], [0.0, 0.0, 13.35], [2.0, 4.24, 13.35], [2.0, 2.82, 15.34], [0.0, 1.41, 15.34], [0.0, 0.0, 17.34], [2.0, 4.24, 17.34], [2.0, 2.82, 19.34], [0.0, 1.41, 19.34], [0.0, 0.0, 21.34], [2.0, 4.24, 21.34], [2.0, 2.82, 23.33], [0.0, 1.41, 23.33], [4.0, -0.0, 25.34], [2.0, 4.23, 25.32], [2.0, 2.84, 27.33], [4.0, 1.42, 27.33], [4.0, 5.51, 29.21], [2.01, 4.11, 29.38], [3.93, 0.97, 50.48], [1.93, 2.37, 49.43], [3.93, 5.41, 49.23], [1.92, 5.04, 49.31], [3.92, 0.87, 47.81], [3.92, 3.63, 47.95], [1.93, 5.19, 46.44], [3.93, 2.47, 46.5], [1.92, 2.32, 46.49], [3.92, 3.7, 45.07], [3.93, 0.87, 45.04], [1.93, 2.4, 43.63], [3.93, 5.31, 43.63], [1.93, 5.15, 43.63], [3.92, 0.87, 42.23], [3.93, 3.7, 42.19], [1.93, 5.23, 40.79], [3.93, 2.49, 40.79], [1.93, 2.32, 40.78], [3.92, 3.7, 39.38], [3.93, 0.87, 39.34], [1.93, 2.4, 37.94], [3.93, 5.31, 37.94], [1.93, 5.15, 37.94], [3.93, 0.91, 36.55], [3.94, 3.73, 36.45], [1.91, 5.19, 35.15], [3.85, 2.45, 35.08], [1.98, 2.33, 35.09], [3.96, 3.61, 33.58], [3.95, 0.88, 33.74], [1.91, 2.27, 32.06], [3.85, 5.28, 32.44], [1.99, 5.09, 32.45], [3.97, 0.74, 30.97]], "largest_force_eV_per_A": 0.025}, "notes_on_the_results": {"warnings": ["BaTiO₃'s bare levels, and so the dipole, are those of its partly filled plane, and may be far from a real surface's. So may the line-up, where the crystals hardly bond.", "In r²SCAN's narrower gaps the two crystals' bands overlap, so charge that passes between them may make the offsets too small."]}, "run_times": ["structure search with the learned potential PET-MAD and D3 (59 atoms): 102 s on 16 vCPUs (Intel Xeon).", "r²SCAN+rVV10 potentials and edges of a bulk crystal in our DFT code, 2 runs (2 to 5 atoms): 9 to 17 s each on 16 vCPUs (Intel Xeon).", "HSE06 band edges of a bulk crystal in our DFT code, 2 runs (2 to 5 atoms): 11 to 19 s each on 16 vCPUs (Intel Xeon).", "r²SCAN+rVV10 relaxation of a slab in our DFT code, 3 runs (24 to 59 atoms): 28 to 130 s each on 16 vCPUs (AMD EPYC, Intel Xeon).", "r²SCAN+rVV10 single point of a slab in our DFT code, 3 runs (24 to 59 atoms): 16 to 106 s each on 16 vCPUs (AMD EPYC, Intel Xeon)."]}